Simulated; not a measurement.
{"film": "amorphous In–Zn oxide (In:Zn = 2:1)", "defect": "one Cl in place of an O", "series": "Cl atoms in place of O in amorphous In–Zn oxide (In:Zn = 2:1), from site to site", "method": "Plane-wave PAW DFT in our DFT code, at the one k-point (¼, ¼, ¼) and at the film's own fixed lattice. r²SCAN found the structures, with the middle of a smooth cutoff at 330 eV in the searches and then at 540 eV. HSE06, DD-PBE0 and HISS are single points at those structures, at 510 eV. DD-PBE0 has 1/ε∞ = 0.246 of exact exchange, by the film's calculated ε∞, and HISS is a double range-separated hybrid. An even number of electrons was relaxed without spin, and then tested for a lower magnetic state in r²SCAN, but not in the hybrids. \"HSE06, relaxed\" is no single point, but has each structure converged again in HSE06. At each charge DFT relaxed starting structures about the site. Where a first round of those gave a form of the wanted sort, with an even number of electrons, a learned potential proposed more. The lowest form of that sort was taken, which needn't be the lowest in the cell. Where hops were searched, it then settled, step by step, into any lower minimum that it reaches with its charge kept, either over less than 0.2 eV or, if that minimum is no hop away, by a way no higher than its lowest hop. The film wasn't annealed about it. At +1 it's the ion Cl⁻ at the chosen O's site, or within 2.5 Å of it. At −1, r²SCAN searched for a form that traps two further electrons on metals, of which one lies within 4.2 Å of that site or of the ion. Where there is none, or the level (+1/−1) lies over the conduction edge, it's a shallow donor as far as this search shows, and any such trap is at most metastable. Its starts had the ion at or beside its site, so that form and level are for an ion that has had no time to diffuse away. Parting into a neutral vacancy and a distant ion is often lower, and is estimated apart, where both were calculated. That adds the vacancy's formation energy to that of the added ion that is its cell's lowest in r²SCAN, with no interaction or barrier. Charge 0 wasn't searched, since all three traps of one electron that we tested gave it to the band in a larger cell. A hop moves the defect by over 1.5 Å, or changes which anions are bonded to each other. It keeps its charge all the way, and in r²SCAN has a barrier back of at least 0.15 eV. Ways on which the charge leaves for a band weren't aimed at, and don't count. A move of under 2.5 Å counts only if the ion both loses a metal and gains one. Changing places with an O was hardly searched. A hop may only cross the void that it's in, and leaving that can take several times as much, so the lowest doesn't show how mobile it is. Its hops were aimed at places between the film's atoms. Most leave its own site vacant, though an O may move in. Those by way of a second vacancy, which may be far lower, weren't searched. A hop's barrier is r²SCAN's highest saddle over the start, with no zero-point energy or correction for images. Where it has several, those within 0.1 eV of that one were tested too, and some lower ones, as where its prefactor is large. Its rate adds the waiting time over any of them that lengthens the wait by a quarter or more in some method. An untested one may still be the slowest. A rate is along that one way, and counts no time in any minimum but the start. A hop's end may fall further. A single hop may be undone, so these aren't the activation energies of diffusion. Climbing-image nudged elastic bands (NEBs) ran towards the likeliest neighbouring minima. A saddle was sought at each hump, and any that converged was relaxed down both sides, until saddles, or NEBs with no hump, joined the two ends, or a few rounds had run. The lowest hops found are given, with each sort of end in turn. Rates are from harmonic transition-state theory with quantum modes and no thermal expansion, times Skodje and Truhlar's tunnelling factor for a parabolic barrier. A prefactor is one saddle's rate divided by exp(−barrier/kT), so it includes the zero-point energy, which the barrier leaves out. Every method's rate has r²SCAN's prefactor, in which any other mode within 15 cm⁻¹ of zero counts as 15. The modes are the whole cell's, at the lower cutoff. Structures and charges are r²SCAN's. A way that was still unjoined after a few rounds of NEBs was dropped, unless those put it under every joined hop, in which case more were run. In, Ga and Zn count as bonded to O, F or N within 2.65, 2.35 and 2.5 Å, and to Cl within 0.35 more. Two anions are bonded within 2.1 Å, or 2.3 with Cl. A metal's count of O leaves out an added O₂. Its bond to O is broken or made if it passes that length by 0.15 Å on both sides.", "film's_making": "The film is modelled by 8 cubic, periodic and stoichiometric cells of 168 atoms, with no surface and no hydrogen of their own. A learned potential cooled each from a melt, at 30 K/ps from 1,900 to 700 K, at no pressure. Most compositions were cooled more slowly, but those like this one then tend to crystallise. r²SCAN relaxed the cells to zero pressure, though a cube keeps a shear stress of about 1 GPa, and aged them: it put a vacancy (neutral, and +2) or a proton at each O, or a hydride beside each metal atom, relaxed, undid that and relaxed again, and kept any form that was over 0.04 eV lower with no O–O or metal–metal bond. A wider search can still find lower ones. A sputtered or ALD film isn't made so, and its structure may differ.", "known_errors": "At 14 sites of seven such defects in two compositions, r²SCAN's search was repeated with about twice the starts and paths. Two, of F and Cl in an O's place, found lower starts and hadn't ended. Of the others' 14 lowest barriers, eight stayed within 0.05 eV, and six fell, by 3 to 23%, so a lower hop is often missed. Converged again in cells four times as large, in r²SCAN at the lower cutoff, 13 barriers moved by 0.06 eV (root mean square; 4% of their mean), and one of them by about 20%. Another, which moves 26 atoms, didn't converge there. At the same structures, 94 r²SCAN barriers, none of them O₂'s, differed in VASP by 0.05 eV (root mean square; 4% of their mean), and the oxide ion's by 9%. Against the RPA at the same structures, 131 barriers of F, Cl, N₂ and the oxide ion differed by 8% in r²SCAN, 4% in HSE06, 5% in DD-PBE0 and 14% in HISS (root mean squares, over their mean of 1.3 eV). These defects' prefactors weren't tested, and nor was the harmonic approximation.", "lab_check": "We know of no measured barrier or rate that is surely this defect's, so these values are unchecked.", "cell": {"atoms": "In48 Zn24 O96", "side_Å": 13.0, "film's_density_g/cm³": 6.48}, "site": "cell 2, site 93 (In4), an O that was chosen at random, apart from its cell's others", "charges": [{"charge": "+1", "start": {"it_is": "a chloride ion", "its_anions": [{"atom": "Cl", "its_metals_(and_how_many_O_each_has)": "In at 2.56 Å (5 O), In at 2.58 Å (4 O), In at 2.64 Å (5 O), In at 2.85 Å (5 O)", "Bader_charge_e": -0.64}]}, "search": "18 relaxations at neighbouring places, 12 NEBs and 14 saddles, some of which may be the same", "hops": [{"hop": "Cl moves to another place", "its_move_Å": 1.58, "its_metals": {"kept": "In", "lost": "In3", "gained": "InZn"}, "from_its_site_at_the_start_and_the_end_Å": [0.5, 1.8], "an_O_ends_within_1_Å_of_where_it_was": false, "saddles_on_the_way": 2, "at_the_highest": "a rearrangement on the way", "film's_change": {"furthest_move": "Cl by 1.58 Å", "move_over_0.5_Å": "1 Cl, 4 O, 1 Zn and 2 In", "bonds_broken": "3 In–O and 1 Zn–O", "bonds_made": "4 In–O"}, "saddle": {"its_unstable_mode_moves_most": "O", "its_anions": [{"atom": "Cl", "its_metals_(and_how_many_O_each_has)": "In at 2.54 Å (4 O), In at 2.66 Å (5 O), In at 2.97 Å (5 O)", "Bader_charge_e": -0.66}], "moving_O's_metals": "Zn at 1.93 Å (4 O), In at 2.10 Å (5 O)", "atoms_within_3.5_Å_of_the_moving_O_xyz": "O 0.00 0.00 0.00; Zn -1.44 -1.25 -0.27; In 1.45 -0.54 1.42; In 1.25 0.73 -2.27; O -0.10 2.50 -1.62; In -1.96 1.45 -1.90; O 1.50 -2.62 0.72; O -0.83 -2.55 -1.59; O 2.05 -1.23 -2.02; O 2.91 0.88 0.80; O -2.92 -0.37 -1.31; Cl -1.29 -1.02 2.81; O -0.55 0.24 -3.28; In -2.60 0.99 1.96; O -2.92 1.83 0.14", "imaginary_wavenumber_cm⁻¹": 87}, "end": {"it_is": "a chloride ion", "its_anions": [{"atom": "Cl", "its_metals_(and_how_many_O_each_has)": "Zn at 2.42 Å (3 O), In at 2.55 Å (4 O), In at 2.72 Å (5 O)", "Bader_charge_e": -0.64}]}, "end_over_the_start_eV": {"r²SCAN": 0.66, "HSE06": 0.63, "DD-PBE0": 0.63, "HISS": 0.53, "HSE06, relaxed": 0.63}, "barrier_eV": {"r²SCAN": 0.93, "HSE06": 1.09, "DD-PBE0": 1.08, "HISS": 1.28, "HSE06, relaxed": 1.09}, "barrier's_range_across_methods": {"eV": 0.35, "percent_of_their_mean": 32}, "zero-point_change_eV": -0.06, "other_saddles_that_slow_it": [{"over_r²SCAN's_highest_eV": {"r²SCAN": -0.13, "HSE06": -0.27, "DD-PBE0": -0.27, "HISS": -0.49}, "imaginary_wavenumber_cm⁻¹": 96, "zero-point_change_eV": -0.01, "prefactor_THz": {"100 °C": 19.0, "250 °C": 20.0, "400 °C": 21.0}}], "rates": {"100 °C": {"prefactor_THz": 140.0, "log10_of_the_rate_per_second": {"r²SCAN": 1.6, "HSE06": -0.5, "DD-PBE0": -0.5, "HISS": -3.1, "HSE06, relaxed": -0.6}, "range_in_decades": 4.7}, "250 °C": {"prefactor_THz": 120.0, "log10_of_the_rate_per_second": {"r²SCAN": 5.0, "HSE06": 3.6, "DD-PBE0": 3.6, "HISS": 1.8, "HSE06, relaxed": 3.6}, "range_in_decades": 3.3}, "400 °C": {"prefactor_THz": 120.0, "log10_of_the_rate_per_second": {"r²SCAN": 6.9, "HSE06": 5.9, "DD-PBE0": 5.9, "HISS": 4.5, "HSE06, relaxed": 5.9}, "range_in_decades": 2.4}}, "notes": ["Its rates count the other saddle given too, while the barrier and the prefactor beside them are those of r²SCAN's highest alone. A height over it is from single points at both saddles, as the search left them, with spin tested only at a narrow gap. Relaxed HSE06 takes HSE06's."]}], "barriers_of_the_other_hops_that_were_found,_in_r²SCAN_at_the_lower_cutoff_eV": [2.32, 2.81], "notes": ["r²SCAN's search also met a minimum 0.33 eV under the start, with the defect 4.1 Å away and 10 of the atoms moved by over 0.5 Å."]}], "note_on_the_runs": "A run of rough relaxations has up to four, with the time of all and the steps of the longest.", "run_times": ["rough r²SCAN relaxations of a search, in our DFT code, 5 runs (168 atoms): 650 to 1,531 s each on 4 vCPUs (AMD EPYC, Intel Xeon).", "rough r²SCAN bands, with their saddles and descents, in our DFT code, 12 runs (168 atoms): 362 to 4,352 s each on 4 vCPUs (AMD EPYC, Intel Xeon).", "r²SCAN saddle search and single point, in our DFT code (168 atoms): 602 s on 8 vCPUs (Intel Xeon).", "single points in HSE06, DD-PBE0, HISS, with the search for lower states, in our DFT code, 2 runs (168 atoms): 39 to 41 s each on one H100.", "HSE06 saddle search and single point, in our DFT code (168 atoms): 48 s on one H100.", "r²SCAN relaxation and single point, in our DFT code (168 atoms): 681 s on 8 vCPUs (Intel Xeon).", "HSE06 relaxation and single point, in our DFT code (168 atoms): 24 s on one H100.", "the whole cell's rough r²SCAN force constants, by finite differences, in our DFT code, 3 runs (168 atoms): 205 to 257 s each on one H100.", "single points in r²SCAN, HSE06, DD-PBE0, HISS, with the search for lower states, in our DFT code, 2 runs (168 atoms): 41 s each on one H100."]}